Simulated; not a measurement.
{"material": "C2/c Cu₆Sn₅(100) on Pm-3m KTaO₃(110)", "family": "metals on semiconductors and insulators", "design": {"substrate": "KTaO3", "film": "Cu6Sn5", "fit": 1}, "method": "One abrupt interface between two stoichiometric slabs in vacuum, at 0 K, with the film strained to the substrate. Indices are on the axes of each space group's standard setting. Each crystal was relaxed beforehand in r²SCAN+rVV10 in VASP. The learned potential PET-MAD ranked its faces and endings, and with D3 chose the arrangement, and but for magnetic metals and some other magnets set the film's thinning and inner displacements and each slab's far face, which DFT holds as they are. r²SCAN+rVV10 in our DFT code (PAW, 480 eV, dipole correction) relaxed up to 6 Å on each side of the interface, and the same atoms of each slab alone, for up to three pairs of endings. The values are those of the pair with the highest work of separation less the cost of its two cuts, which is the potential's less what the bare slabs gain in DFT. Band edges are those of the unstrained bulk crystals in HSE06, plus any spin–orbit shift from r²SCAN in VASP, lined up by the atoms' potentials in each slab's middle, and followed to the interface along any field there.", "check_against_measurements": {"summary": "The barriers were compared with published measurements on 249 pairs, whatever face was measured and with a pair's two barriers related by its measured gap, and were 0.45 eV off for electrons and 0.53 for holes (root mean square), with the largest misses on wide gaps. Their differences between two substrates under one metal beat predicting none, though for electrons only narrowly without the gaps of over 5 eV, but those between two metals on one substrate didn't: they were 0.44 eV off against 0.38, though 70% of those measured at 0.2 eV or more had the right sign. The works were compared with those of 62 pairs, mostly from liquid drops on ceramics or glass and then raised by 28% (the median by which the solid metals' calculated surface energies exceed their liquids' measured surface tensions), and were 0.76 J/m² too high on average, most of all on nitrides, SiC and diamond, and their differences were worse than predicting none (1.04 against 0.54 J/m²). The dipole is unchecked. Where two metals' barriers were calculated to differ by 0.65 eV or more, the measured difference was typically a third of that, so a ranking of metals is the calculation's, and may not hold in real contacts. The 25 electron barriers that were calculated at 0.6 eV or less, with 1.5 eV or more for holes, were 0.5 eV too low on average. About a fifth of the library was added after this comparison: most of its magnets, ordered alloys and semimetals, every crystal of over 24 atoms, and those with Pr, Nd or a noble gas. Eleven electron barriers with those metals, seven of them Cr's, were then 0.77 eV off, or 0.43 without Cr on BN, which was 2.2 eV too low. Three more were stopped unfinished.", "properties": {"electron barrier": {"bar": "missed, with an error in a change of substrate of 0.63 eV, against a bar of 0.40 and 1.31 for predicting no change", "least_change_taken_as_resolved": "0.65 eV"}, "hole barrier": {"bar": "missed, with an error in a change of substrate of 0.80 eV, against a bar of 0.40 and 1.71 for predicting no change", "least_change_taken_as_resolved": "0.8 eV"}}, "failed": {"a barrier's change between two metals on one substrate": "an error of 0.44 eV, against a bar of 0.40 and 0.38 for predicting no change", "work of separation": "an error in a change of 1.04 J/m², against a bar of 0.45 and 0.54 for predicting no change"}}, "known_limit": "Against measurements of liquid metals on crystals with a gap, this method's works of separation did worse than predicting no change. They are those of ideal, clean faces, and can be many times the measured ones, above all on diamond, SiC and nitrides.", "warnings": ["Nothing tests how far the two crystals would react in time, or whether this interface could be grown. Other faces, endings or oxygen contents can give very different values."], "caution": "Some of these results are doubtful; see the notes after them.", "substrate": {"formula": "KTaO3", "space_group": "Pm-3m", "lattice_lengths_A": [3.982, 3.982, 3.982], "face": "(110)", "cells_in_the_ending": 1, "outer_planes_before_relaxing": "O, KTaO at 1.4 Å, O₂ at 2.8 Å (the cut goes through a plane of O₂, and leaves it partly filled, with O)", "on_the_relaxed_bare_face": "each element's outermost atom lies at a depth of 0.0 Å for O, 0.7 Å for K and 1.4 Å for Ta", "hse06_gap_eV": 3.43, "r2scan_rvv10_gap_without_spin_orbit_coupling_eV": 2.63, "spin_orbit_coupling_included": true, "bare_ionisation_energy_eV": 7.62, "bare_electron_affinity_eV": 4.19}, "film": {"formula": "Cu6Sn5", "space_group": "C2/c", "lattice_lengths_A": [10.944, 7.237, 9.824], "face": "(100)", "cells_in_the_ending": 1, "outer_planes_before_relaxing": "Cu₂Sn₂, Cu₂Sn₂ at 1.2 Å, Cu₄Sn₂ at 2.3 Å", "on_the_relaxed_bare_face": "each element's outermost atom lies at a depth of 0.0 Å for Sn and 0.4 Å for Cu", "note": "The lattice lengths are the unstrained crystal's, and the bare levels the strained film's.", "bare_work_function_eV": 4.54}, "fit": "1 cell of Cu₆Sn₅(100) on 3 of KTaO₃(110), with [010] along [1-11], in 67.3 Å² and 171 atoms; the film is strained by −0.7% and −4.7% in the plane and +2.8% along its normal", "values": {"electron_barrier_eV": -0.22, "hole_barrier_eV": 3.65, "work_of_separation_J_per_m2": 0.69, "shortest_distance_across_A": 1.95, "interface_dipole_eV": 0.57}, "standard_errors": {"electron_barrier_eV": 0.22, "hole_barrier_eV": 0.22, "interface_dipole_eV": 0.23, "shortest_distance_across_A": 0.02}, "definitions": {"electron_barrier_eV": "The substrate's conduction edge less the Fermi level.", "hole_barrier_eV": "The Fermi level less the substrate's valence edge.", "work_of_separation_J_per_m2": "The energy to part the interface into two relaxed slabs, with the film still strained.", "shortest_distance_across_A": "The shortest distance between an atom of the substrate and one of the film.", "interface_dipole_eV": "How far joining raises the film's levels against the substrate's, from where a common vacuum level puts them.", "standard_errors": "Rough allowances for tied endings, a field in a slab, charge in r²SCAN's bands or a semimetal's gap on the k-mesh. They aren't statistical, and leave out the method's own error."}, "search": ["the learned potential PET-MAD, with D3's dispersion, relaxed 48 placings of 3 pairs of endings, and has a work of separation of 0.85 J/m² for this one", "KTaO₃ ends, before relaxing and in one cell of its face, in O, KTaO at 1.4 Å, O₂ at 2.8 Å (the cut goes through a plane of O₂, and leaves it partly filled, with O)", "Cu₆Sn₅ ends, before relaxing and in one cell of its face, in Cu₂Sn₂, Cu₂Sn₂ at 1.2 Å, Cu₄Sn₂ at 2.3 Å"], "other_endings": ["in the same DFT with Cu₆Sn₅ ending in Cu₂Sn₂, Cu₄Sn₂ at 1.2 Å, Cu₂Sn₂ at 2.3 Å, which ranks 0.02 J/m² behind: electron barrier −0.19 eV, hole barrier 3.62 eV, dipole +0.45 eV and work of separation 0.68 J/m², with a bare work function of 4.45 eV for Cu₆Sn₅ and Cu–O nearest across (its joined cell's furthest atom, of O, moved 0.89 Å; less sure, for charge in r²SCAN's own bands and a negative barrier)", "in the same DFT with Cu₆Sn₅ ending in Cu₂Sn₂, Cu₂Sn₂ at 1.1 Å, Cu₂Sn₂ at 2.2 Å, which ranks 0.10 J/m² behind: electron barrier −0.21 eV, hole barrier 3.64 eV, dipole +0.45 eV and work of separation 0.59 J/m², with a bare work function of 4.42 eV for Cu₆Sn₅ and Cu–O nearest across (its joined cell's furthest atom, of K, moved 1.26 Å; less sure, for charge in r²SCAN's own bands, a negative barrier and a rearranged joined cell)", "another pair of endings ties with the first, in this ranking or in the potential's alone, so its values could have come first"], "bonding": "shortest distance across 1.95 Å (Cu–O, the film's atom first); contacts within 1.17 times their covalent radii and 0.7 Å of both atoms' shortest: Cu–O 3.0 per nm² at 1.95–1.97 Å, Sn–O 3.0 per nm² at 2.21–2.26 Å, Sn–Ta 1.5 per nm² at 3.30 Å, Sn–K 4.5 per nm² at 3.42–3.79 Å, Cu–K 1.5 per nm² at 3.90 Å", "structure": {"cell_A": [[3.982, 5.631, 0.0], [-7.964, 5.631, 0.0], [0.0, 0.0, 50.4]], "symbols": "O K Ta O O O K Ta O O O K Ta O O O K Ta O O O K Ta O O O K Ta O O O K Ta O O O K Ta O O O K Ta O O O K Ta O O O K Ta O O O K Ta O O O K Ta O O O K Ta O O O K Ta O O O K Ta O O O K Ta O O O K Ta O O O K Ta O O O K Ta O O O K Ta O O Sn Sn Cu Cu Sn Sn Cu Cu Cu Cu Cu Cu Sn Sn Cu Cu Sn Sn Cu Cu Sn Sn Sn Sn Cu Cu Sn Sn Cu Cu Cu Cu Cu Cu Sn Sn Cu Cu Sn Sn Cu Cu Sn Sn Sn Sn Cu Cu Sn Sn Cu Cu Cu Cu Cu Cu Sn Sn Cu Cu Sn Sn Cu Cu Sn Sn", "substrate_atoms": 105, "positions_from_the_learned_potential_A": [[-1.99, 9.61, 6.81], [-3.98, 5.55, 7.58], [-2.0, 8.53, 8.25], [-3.98, 8.21, 8.17], [-1.99, 6.77, 9.36], [-1.99, 9.72, 9.65], [-3.98, 8.45, 10.99], [-1.99, 5.68, 10.94], [-3.98, 5.62, 10.97], [-1.99, 9.86, 12.35], [-1.99, 7.04, 12.35], [-3.98, 5.63, 13.76], [-1.99, 8.45, 13.76], [-3.98, 8.45, 13.76], [-1.99, 7.04, 15.17], [-1.99, 9.86, 15.17], [-3.98, 8.45, 16.57], [-1.99, 5.63, 16.57], [-3.98, 5.63, 16.57], [-1.99, 9.86, 17.98], [-1.99, 7.04, 17.98], [-3.98, 5.63, 19.39], [-1.99, 8.45, 19.39], [-3.98, 8.45, 19.39], [-1.99, 7.06, 20.86], [-1.99, 9.84, 20.81], [-3.99, 8.43, 22.2], [-2.01, 5.68, 22.2], [-3.99, 5.62, 22.23], [-1.95, 9.74, 23.56], [-2.0, 6.9, 23.75], [-3.96, 5.58, 25.24], [-2.0, 8.53, 24.99], [-3.98, 8.4, 24.99], [-5.95, 4.21, 26.31], [1.99, 3.97, 6.81], [-3.98, 11.18, 7.58], [1.98, 2.9, 8.25], [-0.0, 2.58, 8.17], [-5.97, 6.77, 9.36], [1.99, 4.09, 9.65], [-0.0, 2.82, 10.99], [-5.97, 5.68, 10.94], [-3.98, 11.25, 10.97], [1.99, 4.22, 12.35], [-5.97, 7.04, 12.35], [0.0, 0.0, 13.76], [1.99, 2.82, 13.76], [-0.0, 2.82, 13.76], [-5.97, 7.04, 15.17], [1.99, 4.22, 15.17], [-0.0, 2.82, 16.57], [-5.97, 5.63, 16.57], [0.0, 0.0, 16.57], [1.99, 4.22, 17.98], [-5.97, 7.04, 17.98], [0.0, 0.0, 19.39], [1.99, 2.82, 19.39], [-0.0, 2.82, 19.39], [-5.98, 7.03, 20.85], [2.0, 4.19, 20.88], [-0.02, 2.81, 22.18], [-5.98, 5.59, 22.14], [-3.96, 11.22, 22.27], [2.0, 4.22, 23.78], [-5.96, 6.84, 23.75], [-4.03, 11.19, 25.32], [-5.99, 8.29, 24.9], [0.01, 2.74, 24.98], [-5.97, 7.72, 26.71], [-1.99, 3.97, 6.81], [-0.0, 5.55, 7.58], [-2.0, 2.9, 8.25], [-0.0, 8.21, 8.17], [1.99, 6.77, 9.36], [-1.99, 4.09, 9.65], [-3.98, 2.82, 10.99], [1.99, 5.68, 10.94], [-0.0, 5.62, 10.97], [-1.99, 4.22, 12.35], [1.99, 7.04, 12.35], [-0.0, 5.63, 13.76], [-1.99, 2.82, 13.76], [0.0, 8.45, 13.76], [1.99, 7.04, 15.17], [-1.99, 4.22, 15.17], [0.0, 8.45, 16.57], [1.99, 5.63, 16.57], [-0.0, 5.63, 16.57], [-1.99, 4.22, 17.98], [1.99, 7.04, 17.98], [-0.0, 5.63, 19.39], [-1.99, 2.82, 19.39], [0.0, 8.45, 19.39], [2.0, 7.03, 20.88], [-1.99, 4.22, 20.83], [0.01, 8.43, 22.19], [1.98, 5.63, 22.25], [0.0, 5.6, 22.28], [-2.03, 4.17, 23.6], [2.02, 6.9, 23.8], [-0.03, 5.6, 25.16], [-2.03, 2.91, 24.95], [0.0, 8.29, 25.06], [-1.93, 4.0, 26.44], [1.17, 3.85, 43.59], [-3.74, 5.36, 43.58], [-5.42, 7.32, 43.25], [-1.25, 4.77, 43.24], [-0.5, 7.22, 42.6], [-7.48, 5.8, 42.61], [1.93, 6.1, 42.31], [-1.63, 9.52, 42.31], [1.46, 2.51, 41.16], [-2.39, 5.52, 41.16], [-5.09, 5.96, 41.12], [0.15, 4.92, 41.12], [-3.54, 7.96, 41.51], [-1.22, 2.78, 41.52], [-2.86, 10.1, 40.1], [0.96, 7.06, 40.1], [-4.13, 3.78, 40.04], [2.53, 4.74, 40.04], [0.35, 3.37, 39.09], [-3.56, 6.28, 39.09], [-6.19, 6.79, 38.87], [-1.0, 5.67, 38.87], [-1.36, 1.69, 38.05], [-2.55, 8.46, 38.05], [-3.95, 10.74, 37.83], [0.0, 7.88, 37.83], [-3.34, 4.73, 36.9], [1.89, 3.68, 36.9], [-0.7, 3.96, 36.84], [-4.48, 7.07, 36.84], [2.88, 5.88, 35.69], [-1.11, 8.7, 35.69], [-3.75, 9.18, 35.69], [-2.45, 2.58, 35.7], [-6.28, 5.6, 35.69], [0.08, 6.15, 35.7], [-5.5, 7.79, 34.55], [-1.72, 4.69, 34.55], [-2.85, 7.03, 34.49], [-0.12, 2.46, 34.49], [1.73, 6.66, 33.56], [-2.22, 9.51, 33.56], [3.13, 4.44, 33.34], [-3.64, 3.3, 33.34], [-0.03, 4.98, 32.51], [-5.2, 6.09, 32.47], [1.38, 2.77, 32.29], [-2.65, 5.52, 32.28], [-2.04, 8.0, 31.4], [-0.73, 1.36, 31.34], [0.66, 7.22, 31.31], [-3.18, 10.33, 31.35], [0.28, 3.67, 30.18], [-3.75, 6.3, 30.13], [-6.34, 6.77, 30.18], [-1.1, 5.88, 30.15], [-5.0, 8.93, 30.08], [-2.57, 3.82, 30.16], [3.83, 5.44, 29.11], [-0.43, 8.05, 29.22], [-5.71, 4.49, 28.49], [1.22, 5.92, 28.72], [-0.99, 4.42, 28.09], [-4.85, 7.06, 28.16], [0.16, 2.1, 28.05], [-2.26, 6.87, 27.88]], "relaxed_positions_A": [[-1.99, 9.61, 6.81], [-3.98, 5.55, 7.58], [-2.0, 8.53, 8.25], [-3.98, 8.21, 8.17], [-1.99, 6.77, 9.36], [-1.99, 9.72, 9.65], [-3.98, 8.45, 10.99], [-1.99, 5.68, 10.94], [-3.98, 5.62, 10.97], [-1.99, 9.86, 12.35], [-1.99, 7.04, 12.35], [-3.98, 5.63, 13.76], [-1.99, 8.45, 13.76], [-3.98, 8.45, 13.76], [-1.99, 7.04, 15.17], [-1.99, 9.86, 15.17], [-3.98, 8.45, 16.57], [-1.99, 5.63, 16.57], [-3.98, 5.63, 16.57], [-1.99, 9.86, 17.98], [-1.99, 7.04, 17.98], [-3.98, 5.63, 19.39], [-1.99, 8.45, 19.39], [-3.98, 8.45, 19.39], [-1.98, 7.07, 20.85], [-1.99, 9.85, 20.79], [-3.98, 8.44, 22.19], [-1.99, 5.68, 22.19], [-3.99, 5.63, 22.2], [-1.94, 9.75, 23.54], [-2.0, 6.9, 23.73], [-3.96, 5.58, 25.2], [-1.99, 8.53, 24.98], [-3.97, 8.41, 24.97], [-5.95, 4.19, 26.31], [1.99, 3.97, 6.81], [-3.98, 11.18, 7.58], [1.98, 2.9, 8.25], [-0.0, 2.58, 8.17], [-5.97, 6.77, 9.36], [1.99, 4.09, 9.65], [-0.0, 2.82, 10.99], [-5.97, 5.68, 10.94], [-3.98, 11.25, 10.97], [1.99, 4.22, 12.35], [-5.97, 7.04, 12.35], [0.0, 0.0, 13.76], [1.99, 2.82, 13.76], [0.0, 2.82, 13.76], [-5.97, 7.04, 15.17], [1.99, 4.22, 15.17], [0.0, 2.82, 16.57], [-5.97, 5.63, 16.57], [0.0, 0.0, 16.57], [1.99, 4.22, 17.98], [-5.97, 7.04, 17.98], [0.0, 0.0, 19.39], [1.99, 2.82, 19.39], [0.0, 2.82, 19.39], [-5.98, 7.03, 20.84], [2.0, 4.19, 20.87], [-0.02, 2.81, 22.17], [-5.97, 5.59, 22.13], [-3.96, 11.23, 22.25], [2.0, 4.23, 23.76], [-5.95, 6.85, 23.74], [-3.99, 11.19, 25.23], [-5.97, 8.3, 24.89], [0.02, 2.76, 24.96], [-5.98, 7.7, 26.69], [-1.99, 3.97, 6.81], [-0.0, 5.55, 7.58], [-2.0, 2.9, 8.25], [-0.0, 8.21, 8.17], [1.99, 6.77, 9.36], [-1.99, 4.09, 9.65], [-3.98, 2.82, 10.99], [1.99, 5.68, 10.94], [-0.0, 5.62, 10.97], [-1.99, 4.22, 12.35], [1.99, 7.04, 12.35], [0.0, 5.63, 13.76], [-1.99, 2.82, 13.76], [0.0, 8.45, 13.76], [1.99, 7.04, 15.17], [-1.99, 4.22, 15.17], [0.0, 8.45, 16.57], [1.99, 5.63, 16.57], [0.0, 5.63, 16.57], [-1.99, 4.22, 17.98], [1.99, 7.04, 17.98], [0.0, 5.63, 19.39], [-1.99, 2.82, 19.39], [0.0, 8.45, 19.39], [2.0, 7.04, 20.87], [-1.99, 4.22, 20.81], [0.02, 8.43, 22.19], [2.0, 5.64, 22.25], [0.0, 5.62, 22.25], [-2.03, 4.17, 23.58], [2.03, 6.91, 23.77], [-0.03, 5.61, 25.12], [-2.01, 2.93, 24.95], [0.02, 8.3, 25.04], [-1.92, 4.04, 26.42], [1.13, 3.85, 43.62], [-3.78, 5.36, 43.62], [-5.46, 7.33, 43.28], [-1.29, 4.78, 43.28], [-0.54, 7.22, 42.63], [-7.52, 5.81, 42.64], [1.89, 6.11, 42.34], [-1.68, 9.52, 42.34], [1.41, 2.52, 41.2], [-2.43, 5.53, 41.2], [-5.13, 5.96, 41.15], [0.1, 4.92, 41.15], [-3.58, 7.97, 41.55], [-1.27, 2.79, 41.55], [-2.9, 10.11, 40.13], [0.92, 7.07, 40.13], [-4.17, 3.78, 40.07], [2.48, 4.74, 40.07], [0.31, 3.37, 39.12], [-3.6, 6.28, 39.12], [-6.23, 6.79, 38.9], [-1.04, 5.68, 38.9], [-1.41, 1.7, 38.08], [-2.6, 8.47, 38.08], [-3.99, 10.74, 37.86], [-0.04, 7.88, 37.86], [-3.39, 4.73, 36.94], [1.85, 3.68, 36.94], [-0.74, 3.97, 36.88], [-4.52, 7.08, 36.88], [2.83, 5.89, 35.73], [-1.15, 8.7, 35.73], [-3.79, 9.18, 35.72], [-2.49, 2.58, 35.73], [-6.32, 5.61, 35.72], [0.04, 6.16, 35.73], [-5.54, 7.8, 34.58], [-1.76, 4.69, 34.58], [-2.9, 7.04, 34.52], [-0.17, 2.46, 34.52], [1.69, 6.66, 33.59], [-2.26, 9.52, 33.59], [3.09, 4.44, 33.37], [-3.69, 3.31, 33.37], [-0.06, 4.97, 32.53], [-5.26, 6.1, 32.51], [1.36, 2.76, 32.31], [-2.68, 5.51, 32.31], [-2.08, 8.01, 31.42], [-0.79, 1.35, 31.33], [0.61, 7.23, 31.36], [-3.23, 10.34, 31.39], [0.23, 3.62, 30.18], [-3.77, 6.28, 30.16], [-6.39, 6.78, 30.18], [-1.14, 5.88, 30.16], [-4.98, 8.88, 30.07], [-2.55, 3.78, 30.14], [3.78, 5.43, 29.12], [-0.47, 8.07, 29.25], [-5.73, 4.53, 28.48], [1.18, 5.86, 28.65], [-0.98, 4.45, 28.08], [-4.85, 7.04, 28.16], [0.12, 2.08, 27.98], [-2.29, 6.94, 27.85]], "largest_force_eV_per_A": 0.043}, "notes_on_the_results": {"warnings": ["KTaO₃'s bare levels, and so the dipole, are those of its partly filled plane, and may be far from a real surface's. So may the line-up, where the crystals hardly bond.", "The Fermi level has reached r²SCAN's own conduction band, whose carriers hold it back, so the barriers are less sure. The edges are read just behind the relaxed atoms.", "A negative barrier's size isn't reliable, since the edges were corrected after the charge had settled, and the k-mesh misses the band's extremum. It means that there is little or no barrier, and that the other is about the gap.", "The joined cell has rearranged, moving an atom of O in KTaO₃ by 2.2 Å, and another search could end elsewhere."]}, "run_times": ["structure search with the learned potential PET-MAD and D3 (171 atoms): 925 s on 16 vCPUs (AMD EPYC).", "r²SCAN+rVV10 potentials and edges of a bulk crystal in our DFT code (5 atoms): 4 s on 16 vCPUs (AMD EPYC).", "HSE06 band edges of a bulk crystal in our DFT code (5 atoms): 6 s on 16 vCPUs (AMD EPYC).", "r²SCAN+rVV10 relaxation of a slab in our DFT code, 7 runs (66 to 171 atoms): 91 to 987 s each on 16 vCPUs (Intel Xeon).", "r²SCAN+rVV10 single point of a slab in our DFT code, 3 runs (171 atoms): 406 to 465 s each on 60 vCPUs (AMD EPYC, Intel Xeon).", "r²SCAN+rVV10 single point of a slab in our DFT code, 4 runs (66 to 105 atoms): 146 to 335 s each on 16 vCPUs (Intel Xeon)."]}